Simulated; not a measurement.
{"formula": "Rb2OsF8", "space_group": "Imm2", "property": "effective masses", "method": {"name": "r²SCAN without spin–orbit coupling or phonons, as the bare bands' conductivity masses, averaged over each edge's carriers at 300 K", "program": "The DFT code and BoltzTraP2 26.3.1"}, "notes": ["A carrier's mass is the harmonic mean over directions.", "The distance to the next band is the least at one k-point, among the states within 0.1 eV of the edge.", "Spin–orbit coupling on its heavy atoms can change the masses markedly.", "Values are capped at 50 mₑ. A heavier mass is only rough, and the interpolation's noise can make it far too light.", "Coordinates of k are in the reciprocal axes of the conventional cell.", "The remaining notes are on the crystal's structure and ground state.", "The gap of a halide in r²SCAN is typically 25 to 35% too narrow, by our tests.", "With spin–orbit coupling a gap in r²SCAN is usually too narrow, so it needn't be nearer the real one than the gap without."], "caution": "Some of these results are doubtful; see the notes after them.", "structure": {"cell": {"a": 6.006, "b": 11.999, "c": 5.142}, "sites": [["Rb", "4d", 0, 0.3247, 0], ["Os", "2a", 0, 0, 0.1041], ["F", "4c", 0.2727, 0, 0.2979], ["F", "4d", 0, 0.1372, 0.3111], ["F", "8e", 0.1942, 0.0988, 0.9093]], "relaxed_in": "r²SCAN", "starting_structure": "a guess, made by putting other elements into another crystal's structure, and relaxing or resizing it with learned potentials"}, "values": {"electron_mass_mₑ": 10, "electron_masses_by_direction_mₑ": {"along a": 5.2, "along c": 9.2, "along b": "over 50"}, "electron_density_of_states_mass_mₑ": 12, "effective_density_of_conduction_states_at_300_K_per_cm3": 1e+21, "conduction_bottom_at": "zone-boundary point k = (0, 0.5, 0.5)", "distance_to_the_next_conduction_band_eV": 0.02, "hole_mass_mₑ": 13, "hole_masses_by_direction_mₑ": {"along c": 7.2, "along a": 12, "along b": "over 50"}, "hole_density_of_states_mass_mₑ": 14, "effective_density_of_valence_states_at_300_K_per_cm3": 1.3e+21, "valence_top_at": "zone-boundary point k = (0.5, 0.5, 0.5)", "distance_to_the_next_valence_band_eV": 2.18}, "ground_state": {"method": "r²SCAN", "program": "dft", "energy_above_hull_meV_per_atom": 2, "magnetic_order": "none"}, "notes_on_the_results": {"notes": ["Electrons, whose edge lies at the zone-boundary point k = (0, 0.5, 0.5): 5.22 mₑ along a, 9.20 along c and 860 along b, with a harmonic mean of 9.95. Their density-of-states mass, with all bands and valleys, is 12.0 mₑ. At the edge's own wavevector, the next band lies 0.19 eV higher. Among the states within 0.1 eV of the edge, that vertical distance falls to about 0.02 eV.", "Holes, whose edge lies at the zone-boundary point k = (0.5, 0.5, 0.5): 7.15 mₑ along c, 11.5 along a and 70000 along b, with a harmonic mean of 13.2. Their density-of-states mass, with all bands and valleys, is 13.7 mₑ. At the edge's own wavevector, the next band lies 2.31 eV lower. Among the states within 0.1 eV of the edge, that vertical distance falls to about 2.18 eV.", "The gap of these bands, 1.62 eV, is well under HSE06's with spin–orbit coupling, 2.92, but HSE06 can overstate the gaps of such compounds, so either may be the nearer."], "on_the_method": {"known_error": "We have no test on bands as narrow as its electrons' and holes', whose masses depend strongly on the functional, and whose real carriers often hop as small polarons."}}, "run_times": {"this_property": ["r²SCAN single point with band energies, 2 runs (11 atoms, 48 k-points): 9 s (bands at 2 k-points) and 32 s (bands at 65 k-points) on 4 vCPUs (Intel Xeon).", "r²SCAN single point with band energies, 3 runs (11 atoms, 48 k-points): from 18 s (bands at 147 k-points) to 29 s (bands at 320 k-points) on 16 vCPUs (Intel Xeon), summing to 75 s.", "BoltzTraP2, band interpolation and Boltzmann transport (11 atoms, 3 bands, 172 irreducible k-points): 4 s on 4 vCPUs (Intel Xeon).", "Together these used 23 vCPU-minutes."]}}